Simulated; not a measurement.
{"series": "Single impacts of H at 25 eV on bare faces of the class: oxide, along the normal, aimed at a point 0.1 Å from the highest atom of the first element in the host's formula", "what_changes": "the material or face, and with it the cell", "about": "These values are gathered from the members' own records, and the series may have further members that aren't given here. A pair of members is compared in the methods that have both. The methods disagree on it if two put it in opposite orders, each by more than any stated margin, and it's otherwise too close to tell if one is within that margin. Signs are counted likewise. A percentage is null where the mean size is within the margin. Agreement between methods doesn't show that they're right.", "quantities": [{"quantity": "the share of its energy that the projectile takes away, in %", "methods_and_checks": ["Each value is from one trajectory of a neutral atom into a slab at rest, by Born–Oppenheimer dynamics in VASP in the functional that is named. It hasn't been checked against measurements. The periodic cells are small, which can change what leaves and the damage. Such cells were tested against much larger ones with Ar, on a learned potential. Where either cell lost an atom off its top, both lost as many in about 70%. The counts of broken bonds differed by 28% of their mean. Bonds are judged by distance."], "members": [{"member": "bare MgO(100)", "note": "In r²SCAN: The H is reflected, and keeps 21.62 eV (86.5% of its energy). Nothing else leaves within 84 fs. No bond is left broken or new. Its own record lists a doubt.", "r²SCAN": 86.5}, {"member": "bare amorphous Al₂O₃", "note": "In r²SCAN: The H is reflected, and keeps 21.91 eV (87.6% of its energy). Nothing else leaves within 88 fs. No bond is left broken or new.", "r²SCAN": 87.6}, {"member": "bare amorphous InGaZnO₄", "note": "In r²SCAN: The H is reflected, and keeps 24.13 eV (96.5% of its energy). Nothing else leaves within 70 fs. No bond is left broken or new. Its own record lists a doubt.", "r²SCAN": 96.5}, {"member": "bare monoclinic HfO₂(-111)", "note": "In r²SCAN: The H is reflected, and keeps 24.43 eV (97.7% of its energy). Nothing else leaves within 71 fs. No bond is left broken or new.", "r²SCAN": 97.7, "PBEsol": 97.9, "RPBE": 97.8}]}, {"quantity": "the projectile's greatest depth beneath the host's highest atom, in Å", "methods_and_checks": ["Each value is from one trajectory of a neutral atom into a slab at rest, by Born–Oppenheimer dynamics in VASP in the functional that is named. It hasn't been checked against measurements."], "members": [{"member": "bare MgO(100)", "note": "Its own record lists a doubt.", "r²SCAN": -0.61}, {"member": "bare amorphous Al₂O₃", "r²SCAN": -0.17}, {"member": "bare amorphous InGaZnO₄", "note": "Its own record lists a doubt.", "r²SCAN": 0.37}, {"member": "bare monoclinic HfO₂(-111)", "r²SCAN": 0.07, "PBEsol": 0.07, "RPBE": 0.09}]}, {"quantity": "the greatest kinetic energy of any of the slab's atoms, in eV", "methods_and_checks": ["Each value is from one trajectory of a neutral atom into a slab at rest, by Born–Oppenheimer dynamics in VASP in the functional that is named. It hasn't been checked against measurements."], "members": [{"member": "bare MgO(100)", "note": "Its own record lists a doubt.", "r²SCAN": 3.41}, {"member": "bare amorphous Al₂O₃", "r²SCAN": 3.0}, {"member": "bare amorphous InGaZnO₄", "note": "Its own record lists a doubt.", "r²SCAN": 0.84}, {"member": "bare monoclinic HfO₂(-111)", "r²SCAN": 0.55, "PBEsol": 0.55, "RPBE": 0.54}]}, {"quantity": "the potential energy at the step with the greatest force on the projectile, in eV", "methods_and_checks": ["Single points in VASP on structures from one r²SCAN trajectory for each member, counted from the slab at rest and the projectile far away. All the methods share those structures, and what an impact leaves is partly chance, so their agreement doesn't make a jump between members a trend. No such energy has been checked against a measurement."], "members": [{"member": "bare MgO(100)", "note": "Its own record lists a doubt.", "r²SCAN": 23.61, "r²SCAN+rVV10": 23.57, "PBEsol": 23.29, "RPBE": 23.77}, {"member": "bare amorphous Al₂O₃", "r²SCAN": 23.83, "r²SCAN+rVV10": 23.81, "PBEsol": 23.62, "RPBE": 24.0}, {"member": "bare amorphous InGaZnO₄", "note": "Its own record lists a doubt.", "r²SCAN": 24.65, "r²SCAN+rVV10": 24.61, "PBEsol": 24.16, "RPBE": 24.79}, {"member": "bare monoclinic HfO₂(-111)", "r²SCAN": 24.39, "r²SCAN+rVV10": 24.37, "PBEsol": 24.17, "RPBE": 24.68}], "agreement": {"margin": 0.2, "all methods": {"on_each_member's_sign": {"agree": 4, "disagree": 0}, "on_each_pair's_order": {"agree": 5, "disagree": 0, "too_close_to_tell": 1}}, "r²SCAN+rVV10 against r²SCAN": {"on_each_member's_sign": {"agree": 4, "disagree": 0}, "on_each_pair's_order": {"agree": 6, "disagree": 0}, "mean_difference": -0.03, "mean_absolute_difference_as_percent_of_the_mean_size": 0.1, "mean_absolute_difference_in_changes_between_members_as_percent_of_their_mean_size": 2.2}, "PBEsol against r²SCAN": {"on_each_member's_sign": {"agree": 4, "disagree": 0}, "on_each_pair's_order": {"agree": 5, "disagree": 0, "too_close_to_tell": 1}, "mean_difference": -0.31, "mean_absolute_difference_as_percent_of_the_mean_size": 1.3, "mean_absolute_difference_in_changes_between_members_as_percent_of_their_mean_size": 25.5}, "RPBE against r²SCAN": {"on_each_member's_sign": {"agree": 4, "disagree": 0}, "on_each_pair's_order": {"agree": 5, "disagree": 0, "too_close_to_tell": 1}, "mean_difference": 0.19, "mean_absolute_difference_as_percent_of_the_mean_size": 0.8, "mean_absolute_difference_in_changes_between_members_as_percent_of_their_mean_size": 12.5}}}]}